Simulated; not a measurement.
{"formula": "Rb6AsP", "space_group": "P-6m2", "property": "orbital make-up of the electronic states", "method": {"name": "r²SCAN+rVV10, with Löwdin's projections of the states", "program": "our DFT code", "known_error": "In our tests on 61 crystals, our DFT code and VASP agreed within 0.05 eV on a centre and 1 point on a share nine times in ten, but another choice of orbitals often changes a share by 10 to 60% of itself, and typically moves a centre by 0.1 eV, or by 0.3 for an early metal's d and 0.7 for a metal's p."}, "notes": ["Our DFT code projects the states on free atoms' orbitals, made orthogonal by Löwdin's method, and our own script averages over energy, so counts and shares are approximate.", "A shell's centre is the mean energy of the middle 80% of its filled states, over all its element's atoms, and its marks are the means around their 10% and 90% points. Its count includes its share of the bonds, so a formally empty shell has one too.", "Energies are from the valence-band top, and states are counted down to −17 eV. A shell may have gaps between its marks, so its centre is a mean and needn't be a level. Weight in a distant band can pull a mark far out, and the centre too.", "The shares of the highest filled and the lowest empty state are means over any states that are degenerate with them. Those within 0.3 eV can differ, since a flatter band nearby can outweigh that state.", "These states are calculated without spin–orbit coupling, which would split Rb 4p."], "caution": "Some of these results are doubtful; see the notes after them.", "values": {"filled_shells": {"Rb 4p": {"electrons_per_atom": 6.0, "centre_eV": -12.38, "lower_mark_eV": -12.8, "upper_mark_eV": -12.0}, "As 4s": {"electrons_per_atom": 1.8, "centre_eV": -8.49, "lower_mark_eV": -8.6, "upper_mark_eV": -8.4}, "As 4p": {"electrons_per_atom": 4.8, "centre_eV": -0.43, "lower_mark_eV": -0.9, "upper_mark_eV": -0.1}, "P 3p": {"electrons_per_atom": 4.7, "centre_eV": -0.39, "lower_mark_eV": -0.9, "upper_mark_eV": -0.1}}, "shares_within_0.3_eV_of_the_valence_band_top_percent": {"P 3p": 47, "As 4p": 42, "the rest": 11}, "shares_within_0.3_eV_of_the_conduction_band_bottom_percent": {"P 3p": 8, "As 4p": 8, "As 4s": 7, "the rest": 78}, "shares_of_the_highest_filled_state_percent": {"As 4p": 48, "P 3p": 45, "the rest": 6}, "shares_of_the_lowest_empty_state_percent": {"As 4s": 9, "the rest": 91}}, "structure": {"cell": {"a": 5.966, "c": 10.526}, "sites": [["Rb", "1a", 0, 0, 0], ["Rb", "1b", 0, 0, 0.5], ["Rb", "2h", "1/3", "2/3", 0.3337], ["Rb", "2i", "2/3", "1/3", 0.1706], ["As", "1c", "1/3", "2/3", 0], ["P", "1f", "2/3", "1/3", 0.5]], "relaxed_in": "r²SCAN+rVV10", "starting_structure": "a guess, made by putting other elements into another crystal's structure, and relaxing or resizing it with learned potentials"}, "ground_state": {"method": "r²SCAN+rVV10", "program": "our DFT code", "energy_above_hull_meV_per_atom": 2, "magnetic_order": "none"}, "notes_on_the_results": {"notes": ["The highest energy at which Rb 4p holds most of the states is −11.93 eV, and the next band begins 3.30 eV above that.", "The rest of the states lies in shells that aren't named, such as most elements' outer s, or in no orbital, as between the atoms. At the conduction-band bottom it is so large that the named shells are a poor description. Most metals' empty p shells aren't projected on, so their neighbours' counts and shares take in part of that weight.", "The remaining notes are on the crystal's structure and ground state.", "In r²SCAN+rVV10, a gap as narrow as this crystal's is often half the real one, or less."]}, "run_times": {"this_property": ["Our DFT code, r²SCAN+rVV10 single point with density of states (8 atoms, 108 k-points, 726-point k-mesh for the density of states): 26 s on 16 vCPUs (Intel Xeon)."]}}